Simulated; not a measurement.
{"material": "Fm-3m Co₂MnGe(100) on R-3m CuAlO₂(01-12)", "family": "metals on semiconductors and insulators", "design": {"substrate": "CuAlO2", "film": "Co2MnGe", "fit": 1}, "method": "One abrupt interface between two stoichiometric slabs in vacuum, at 0 K, with the film strained to the substrate. Indices are on the axes of each space group's standard setting. Each crystal was relaxed beforehand in r²SCAN+rVV10 in VASP. The learned potential PET-MAD ranked its faces and endings, and with D3 chose the arrangement, and but for magnetic metals and some other magnets set the film's thinning and inner displacements and each slab's far face, which DFT holds as they are. r²SCAN+rVV10 in our DFT code (PAW, 480 eV, dipole correction) relaxed up to 6 Å on each side of the interface, and the same atoms of each slab alone, for up to three pairs of endings. The values are those of the pair with the highest work of separation less the cost of its two cuts, which is the potential's less what the bare slabs gain in DFT. Band edges are those of the unstrained bulk crystals in HSE06, plus any spin–orbit shift from r²SCAN in VASP, lined up by the atoms' potentials in each slab's middle, and followed to the interface along any field there.", "check_against_measurements": {"summary": "The barriers were compared with published measurements on 249 pairs, whatever face was measured and with a pair's two barriers related by its measured gap, and were 0.45 eV off for electrons and 0.53 for holes (root mean square), with the largest misses on wide gaps. Their differences between two substrates under one metal beat predicting none, though for electrons only narrowly without the gaps of over 5 eV, but those between two metals on one substrate didn't: they were 0.44 eV off against 0.38, though 70% of those measured at 0.2 eV or more had the right sign. The works were compared with those of 62 pairs, mostly from liquid drops on ceramics or glass and then raised by 28% (the median by which the solid metals' calculated surface energies exceed their liquids' measured surface tensions), and were 0.76 J/m² too high on average, most of all on nitrides, SiC and diamond, and their differences were worse than predicting none (1.04 against 0.54 J/m²). The dipole is unchecked. Where two metals' barriers were calculated to differ by 0.65 eV or more, the measured difference was typically a third of that, so a ranking of metals is the calculation's, and may not hold in real contacts. The 25 electron barriers that were calculated at 0.6 eV or less, with 1.5 eV or more for holes, were 0.5 eV too low on average. About a fifth of the library was added after this comparison: most of its magnets, ordered alloys and semimetals, every crystal of over 24 atoms, and those with Pr, Nd or a noble gas. Eleven electron barriers with those metals, seven of them Cr's, were then 0.77 eV off, or 0.43 without Cr on BN, which was 2.2 eV too low. Three more were stopped unfinished.", "properties": {"electron barrier": {"bar": "missed, with an error in a change of substrate of 0.63 eV, against a bar of 0.40 and 1.31 for predicting no change", "least_change_taken_as_resolved": "0.65 eV"}, "hole barrier": {"bar": "missed, with an error in a change of substrate of 0.80 eV, against a bar of 0.40 and 1.71 for predicting no change", "least_change_taken_as_resolved": "0.8 eV"}}, "failed": {"a barrier's change between two metals on one substrate": "an error of 0.44 eV, against a bar of 0.40 and 0.38 for predicting no change", "work of separation": "an error in a change of 1.04 J/m², against a bar of 0.45 and 0.54 for predicting no change"}}, "known_limit": "Against measurements of liquid metals on crystals with a gap, this method's works of separation did worse than predicting no change. They are those of ideal, clean faces, and can be many times the measured ones, above all on diamond, SiC and nitrides. Our DFT code often warns that a k-mesh, which is shifted off Γ, lacks the crystal's symmetry. For 107 bulk crystals with that warning, the HSE06 gaps were within 0.1 eV of VASP's. Its effect on the slabs is untested.", "warnings": ["r²SCAN often makes a magnetic metal's moments too large, as it may Co₂MnGe's.", "Nothing tests how far the two crystals would react in time, or whether this interface could be grown. Other faces, endings or oxygen contents can give very different values."], "substrate": {"formula": "CuAlO2", "space_group": "R-3m", "lattice_lengths_A": [2.834, 2.834, 16.945], "face": "(01-12)", "cells_in_the_ending": 1, "outer_planes_before_relaxing": "O, CuAl at 0.5 Å, O at 1.0 Å, O at 2.4 Å", "on_the_relaxed_bare_face": "each element's outermost atom lies at a depth of 0.0 Å for O, 0.5 Å for Cu and 0.6 Å for Al", "hse06_gap_eV": 3.5, "r2scan_rvv10_gap_without_spin_orbit_coupling_eV": 2.24, "spin_orbit_coupling_included": true, "bare_ionisation_energy_eV": 5.93, "bare_electron_affinity_eV": 2.43}, "film": {"formula": "Co2MnGe", "space_group": "Fm-3m", "lattice_lengths_A": [5.669, 5.669, 5.669], "face": "(100)", "cells_in_the_ending": 1, "outer_planes_before_relaxing": "Co₂, MnGe at 1.4 Å, Co₂ at 2.8 Å", "on_the_relaxed_bare_face": "each element's outermost atom lies at a depth of 0.0 Å for Co, 1.5 Å for Ge and 1.5 Å for Mn", "note": "The lattice lengths are the unstrained crystal's, and the bare levels the strained film's.", "bare_work_function_eV": 4.27}, "fit": "2 cells of Co₂MnGe(100) on 2 of CuAlO₂(01-12), with [010] along [2-1-10], in 33.3 Å² and 104 atoms; the film is strained by +3.7% and +0.0% in the plane and −2.1% along its normal", "values": {"electron_barrier_eV": 1.59, "hole_barrier_eV": 1.9, "work_of_separation_J_per_m2": 1.7, "shortest_distance_across_A": 1.95, "interface_dipole_eV": 0.24}, "standard_errors": {}, "definitions": {"electron_barrier_eV": "The substrate's conduction edge less the Fermi level.", "hole_barrier_eV": "The Fermi level less the substrate's valence edge.", "work_of_separation_J_per_m2": "The energy to part the interface into two relaxed slabs, with the film still strained.", "shortest_distance_across_A": "The shortest distance between an atom of the substrate and one of the film.", "interface_dipole_eV": "How far joining raises the film's levels against the substrate's, from where a common vacuum level puts them."}, "search": ["the learned potential PET-MAD, with D3's dispersion, relaxed 32 placings of 2 pairs of endings, and has a work of separation of 1.67 J/m² for this one", "CuAlO₂ ends, before relaxing and in one cell of its face, in O, CuAl at 0.5 Å, O at 1.0 Å, O at 2.4 Å", "Co₂MnGe ends, before relaxing and in one cell of its face, in Co₂, MnGe at 1.4 Å, Co₂ at 2.8 Å", "the potential has no spin, and was given Ni in place of Co and Cr in place of Mn", "in the search, magnetic Co₂MnGe kept its bulk's structure throughout"], "other_endings": ["in the same DFT with Co₂MnGe ending in MnGe, Co₂ at 1.4 Å, MnGe at 2.8 Å, which ranks 0.73 J/m² behind: electron barrier 1.05 eV, hole barrier 2.45 eV, dipole +0.33 eV and work of separation 1.01 J/m², with a bare work function of 3.81 eV for Co₂MnGe and Mn–O nearest across (its joined cell's furthest atom, of Cu, moved 0.63 Å)"], "bonding": "shortest distance across 1.95 Å (Co–O, the film's atom first); contacts within 1.17 times their covalent radii and 0.7 Å of both atoms' shortest: Co–O 6.0 per nm² at 1.95–2.00 Å, Co–Cu 15.0 per nm² at 2.38–2.77 Å, Mn–Cu 3.0 per nm² at 2.81 Å", "magnetism": ["bulk Co₂MnGe is ferromagnetic, with 1.0 µB on Co and 3.2 µB on Mn and 5.0 µB for each formula unit, which came lowest from 10 collinear starts in VASP's r²SCAN before it was relaxed, by 159 meV for each magnetic atom; longer and non-collinear orders weren't tried, and the real crystal's may differ", "in our DFT code's spheres, which differ from VASP's, its magnetic atoms nearest the interface have 1.5 to 1.8 µB on Co, against 1.9 µB on Co at the bare face; inside the slab they have 3.2 µB on Mn and 1.0 to 1.1 µB on Co", "with spins started as in the bulk, the joined cell has 57.0 µB, and its parts 57.5"], "moments_of_the_structures_atoms_bohr_magnetons": [-0.0, 0.0, -0.0, -0.0, 0.0, 0.0, 0.0, 0.0, -0.0, 0.0, -0.0, 0.0, 0.0, 0.0, -0.0, 0.0, 0.0, 0.0, 0.0, 0.0, 0.0, 0.0, -0.0, 0.0, 0.0, 0.0, 0.0, 0.0, 0.02, 0.13, -0.0, 0.05, -0.0, 0.0, -0.0, 0.0, 0.0, 0.0, 0.0, 0.0, 0.0, 0.0, 0.0, 0.0, 0.0, 0.0, -0.0, 0.0, 0.0, 0.0, 0.0, 0.0, 0.0, 0.0, 0.0, 0.0, 0.0, 0.01, 0.0, 0.0, 0.02, 0.05, -0.0, 0.04, 3.83, -0.04, 1.27, 1.27, 3.18, -0.05, 1.08, 1.08, 3.17, -0.05, 1.02, 1.02, 3.17, -0.04, 1.07, 1.05, 3.35, -0.05, 1.51, 1.65, 3.83, -0.04, 1.26, 1.26, 3.18, -0.05, 1.09, 1.09, 3.17, -0.05, 1.06, 1.05, 3.21, -0.04, 1.12, 1.14, 3.18, -0.05, 1.81, 1.82], "structure": {"cell_A": [[5.669, 0.0, 0.0], [0.0, 5.881, 0.0], [0.0, 0.0, 44.8]], "symbols": "O Cu Al O O Cu Al O O Cu Al O O Cu Al O O Cu Al O O Cu Al O O Cu Al O O Cu Al O O Cu Al O O Cu Al O O Cu Al O O Cu Al O O Cu Al O O Cu Al O O Cu Al O O Cu Al O Mn Ge Co Co Mn Ge Co Co Mn Ge Co Co Mn Ge Co Co Mn Ge Co Co Mn Ge Co Co Mn Ge Co Co Mn Ge Co Co Mn Ge Co Co Mn Ge Co Co", "substrate_atoms": 64, "positions_from_the_learned_potential_A": [[1.42, 2.82, 6.51], [1.42, 1.03, 7.0], [5.67, 3.79, 7.08], [1.42, 5.09, 7.42], [5.67, 3.54, 8.91], [0.0, 1.75, 9.38], [1.42, 4.71, 9.35], [5.67, 5.85, 9.86], [1.42, 4.25, 11.21], [1.42, 2.47, 11.72], [0.0, 5.41, 11.72], [1.42, 0.68, 12.24], [0.0, 4.94, 13.56], [0.0, 3.15, 14.08], [1.42, 0.21, 14.08], [0.0, 1.36, 14.6], [1.42, 5.62, 15.92], [1.42, 3.83, 16.43], [0.0, 0.89, 16.43], [1.42, 2.04, 16.95], [0.0, 0.42, 18.27], [0.0, 4.51, 18.79], [1.42, 1.57, 18.79], [5.67, 2.72, 19.31], [1.42, 1.13, 20.65], [1.43, 5.22, 21.1], [5.67, 2.26, 21.16], [1.41, 3.45, 21.62], [0.0, 1.88, 23.04], [0.52, 0.33, 24.33], [1.37, 3.11, 23.46], [5.62, 4.22, 23.96], [4.25, 2.82, 6.51], [4.25, 1.03, 7.0], [2.83, 3.79, 7.08], [4.25, 5.09, 7.42], [2.83, 3.54, 8.91], [2.84, 1.75, 9.38], [4.25, 4.71, 9.35], [2.83, 5.85, 9.86], [4.25, 4.25, 11.21], [4.25, 2.47, 11.72], [2.83, 5.41, 11.72], [4.25, 0.68, 12.24], [2.83, 4.94, 13.56], [2.83, 3.15, 14.08], [4.25, 0.21, 14.08], [2.83, 1.36, 14.6], [4.25, 5.62, 15.92], [4.25, 3.83, 16.43], [2.83, 0.89, 16.43], [4.25, 2.04, 16.95], [2.83, 0.42, 18.27], [2.83, 4.51, 18.79], [4.25, 1.57, 18.79], [2.83, 2.73, 19.3], [4.25, 1.12, 20.65], [4.25, 5.21, 21.09], [2.83, 2.28, 21.14], [4.25, 3.45, 21.62], [2.85, 1.91, 23.03], [2.98, 0.21, 23.84], [4.25, 3.11, 23.46], [2.8, 4.19, 23.97], [0.71, 0.24, 38.29], [0.71, 3.18, 38.29], [4.96, 1.71, 36.9], [2.13, 1.71, 36.9], [0.71, 3.18, 35.51], [0.71, 0.24, 35.51], [2.13, 1.71, 34.12], [4.96, 1.71, 34.12], [0.71, 0.24, 32.73], [0.71, 3.18, 32.73], [4.96, 1.71, 31.34], [2.13, 1.71, 31.34], [0.71, 3.18, 29.96], [0.71, 0.24, 29.96], [2.13, 1.71, 28.57], [4.96, 1.71, 28.57], [0.71, 0.24, 27.18], [0.71, 3.18, 27.18], [4.96, 1.71, 25.79], [2.13, 1.71, 25.79], [3.55, 3.18, 38.29], [3.55, 0.24, 38.29], [2.13, 4.65, 36.9], [4.96, 4.65, 36.9], [3.55, 0.24, 35.51], [3.55, 3.18, 35.51], [4.96, 4.65, 34.12], [2.13, 4.65, 34.12], [3.55, 3.18, 32.73], [3.55, 0.24, 32.73], [2.13, 4.65, 31.34], [4.96, 4.65, 31.34], [3.55, 0.24, 29.96], [3.55, 3.18, 29.96], [4.96, 4.65, 28.57], [2.13, 4.65, 28.57], [3.55, 3.18, 27.18], [3.55, 0.24, 27.18], [2.13, 4.65, 25.79], [4.96, 4.65, 25.79]], "relaxed_positions_A": [[1.42, 2.82, 6.51], [1.42, 1.03, 7.0], [5.67, 3.79, 7.08], [1.42, 5.09, 7.42], [5.67, 3.54, 8.91], [0.0, 1.75, 9.38], [1.42, 4.71, 9.35], [5.67, 5.85, 9.86], [1.42, 4.25, 11.21], [1.42, 2.47, 11.72], [0.0, 5.41, 11.72], [1.42, 0.68, 12.24], [0.0, 4.94, 13.56], [0.0, 3.15, 14.08], [1.42, 0.21, 14.08], [0.0, 1.36, 14.6], [1.42, 5.62, 15.92], [1.42, 3.83, 16.43], [0.0, 0.89, 16.43], [1.42, 2.04, 16.95], [0.0, 0.42, 18.27], [0.0, 4.51, 18.79], [1.42, 1.57, 18.79], [5.67, 2.72, 19.31], [1.42, 1.12, 20.65], [1.44, 5.21, 21.1], [5.67, 2.25, 21.17], [1.41, 3.43, 21.62], [0.01, 1.86, 23.06], [0.63, 0.3, 24.43], [1.37, 3.09, 23.45], [5.66, 4.21, 23.94], [4.25, 2.82, 6.51], [4.25, 1.03, 7.0], [2.83, 3.79, 7.08], [4.25, 5.09, 7.42], [2.83, 3.54, 8.91], [2.84, 1.75, 9.38], [4.25, 4.71, 9.35], [2.83, 5.85, 9.86], [4.25, 4.25, 11.21], [4.25, 2.47, 11.72], [2.83, 5.41, 11.72], [4.25, 0.68, 12.24], [2.83, 4.94, 13.56], [2.83, 3.15, 14.08], [4.25, 0.21, 14.08], [2.83, 1.36, 14.6], [4.25, 5.62, 15.92], [4.25, 3.83, 16.43], [2.83, 0.89, 16.43], [4.25, 2.04, 16.95], [2.83, 0.42, 18.27], [2.83, 4.51, 18.79], [4.25, 1.57, 18.79], [2.83, 2.73, 19.3], [4.25, 1.11, 20.65], [4.23, 5.2, 21.1], [2.84, 2.28, 21.14], [4.25, 3.43, 21.63], [2.85, 1.88, 23.02], [2.91, 0.09, 23.49], [4.27, 3.08, 23.48], [2.81, 4.15, 23.94], [0.95, 0.18, 38.4], [0.95, 3.12, 38.4], [5.2, 1.65, 37.01], [2.36, 1.65, 37.01], [0.95, 3.12, 35.62], [0.95, 0.18, 35.62], [2.36, 1.65, 34.23], [5.2, 1.65, 34.23], [0.95, 0.18, 32.84], [0.95, 3.12, 32.84], [5.2, 1.65, 31.45], [2.36, 1.65, 31.45], [0.95, 3.13, 30.06], [0.94, 0.18, 30.06], [2.34, 1.65, 28.68], [5.21, 1.67, 28.69], [0.92, 0.16, 27.22], [0.98, 3.06, 27.24], [5.08, 1.7, 25.92], [2.44, 1.48, 25.83], [3.78, 3.12, 38.4], [3.78, 0.18, 38.4], [2.36, 4.59, 37.01], [5.2, 4.59, 37.01], [3.78, 0.18, 35.62], [3.78, 3.12, 35.62], [5.2, 4.59, 34.23], [2.36, 4.59, 34.23], [3.78, 3.12, 32.84], [3.78, 0.18, 32.84], [2.36, 4.59, 31.45], [5.2, 4.59, 31.45], [3.78, 0.17, 30.06], [3.77, 3.12, 30.06], [5.21, 4.56, 28.65], [2.35, 4.6, 28.65], [3.74, 3.12, 27.26], [3.83, 0.22, 27.38], [2.6, 4.84, 25.8], [5.18, 4.48, 25.82]], "largest_force_eV_per_A": 0.056}, "run_times": ["structure search with the learned potential PET-MAD and D3 (104 atoms): 132 s on 16 vCPUs (Intel Xeon).", "r²SCAN+rVV10 potentials and edges of a bulk crystal in our DFT code (4 atoms): 5 s on 16 vCPUs (AMD EPYC).", "HSE06 band edges of a bulk crystal in our DFT code (4 atoms): 6 s on 16 vCPUs (AMD EPYC).", "r²SCAN+rVV10 relaxation of a slab in our DFT code, 5 runs (40 to 104 atoms): 86 to 3,833 s each on 16 vCPUs (AMD EPYC).", "r²SCAN+rVV10 single point of a slab in our DFT code, 2 runs (104 atoms): 535 to 715 s each on 60 vCPUs (Intel Xeon).", "r²SCAN+rVV10 single point of a slab in our DFT code, 3 runs (40 to 64 atoms): 72 to 168 s each on 16 vCPUs (AMD EPYC)."]}